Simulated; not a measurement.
{"series": "A free film of polar orthorhombic (Pca2₁) Hf0.5Zr0.5O2 with (011) faces, at its crystal's own lattice, with 3 × (H2O taken up) on each face of the cell, with 1 × (H⁺ taken off on the polarisation's positive face and H⁺ added on its negative one) in the cell", "what_changes": "the thickness", "about": "These values are gathered from the members' own records, and the series may have further members that aren't given here. A pair of members is compared in the methods that have both. The methods disagree on it if two put it in opposite orders, each by more than any stated margin, and it's otherwise too close to tell if one is within that margin. Signs are counted likewise. A percentage is null where the mean size is within the margin. Agreement between methods doesn't show that they're right.", "quantities": [{"quantity": "the mean surface energy of its two faces, against free H2O at 0 K, in J/m²", "methods_and_checks": ["Single points, in VASP unless another code is named, on r²SCAN+rVV10 structures that the learned potential PET-MAD searched, at 0 K with static nuclei. One-shot HSE06 is HSE06's energy and levels on r²SCAN+rVV10's orbitals, without self-consistency. It hasn't been checked against measurements. A search with twice the effort, from another seed, found a lower form, by over 0.02 J/m², in 3 of 34 films with an ending or moved ions that keep their phase. The largest gain was 0.09 J/m², or 8% of their mean surface energy. The records give the forms so found, but a film with no such start may have missed as much."], "members": [{"member": "4 layers", "note": "The bare film that its change counts from lies on another cut of the crystal, so that change includes rearranging the film from one cut to the other. The bare film that its change counts from is only metastable, 0.52 J/m² over one that has left the phase, in r²SCAN+rVV10. Some of its molecules are on no cation, and its levels depend on how those are turned, so they aren't compared.", "r²SCAN+rVV10": -0.123, "r²SCAN": -0.179, "PBEsol": -0.26, "LDA": -0.521, "one-shot HSE06": -0.088, "HSE06": -0.096}, {"member": "6 layers", "note": "The bare film that its change counts from lies on another cut of the crystal, so that change includes rearranging the film from one cut to the other. The bare film that its change counts from is only metastable, 0.51 J/m² over one that has left the phase, in r²SCAN+rVV10. Some of its molecules are on no cation, and its levels depend on how those are turned, so they aren't compared.", "r²SCAN+rVV10": -0.11, "r²SCAN": -0.167, "PBEsol": -0.247, "LDA": -0.509, "one-shot HSE06": -0.072, "HSE06": -0.077}, {"member": "8 layers", "note": "The bare film that its change counts from is only metastable, 0.35 J/m² over one that has left the phase, in r²SCAN+rVV10. Some of its molecules are on no cation, and its levels depend on how those are turned, so they aren't compared.", "r²SCAN+rVV10": -0.113, "r²SCAN": -0.17, "PBEsol": -0.251, "LDA": -0.512, "one-shot HSE06": -0.074}, {"member": "12 layers", "note": "The bare film that its change counts from lies on another cut of the crystal, so that change includes rearranging the film from one cut to the other. The bare film that its change counts from is only metastable, 0.46 J/m² over one that has left the phase, in r²SCAN+rVV10. Some of its molecules are on no cation, and its levels depend on how those are turned, so they aren't compared.", "r²SCAN+rVV10": -0.11, "r²SCAN": -0.168, "PBEsol": -0.25, "LDA": -0.512, "one-shot HSE06": -0.075}], "agreement": {"margin": 0.02, "all methods": {"on_each_member's_sign": {"agree": 4, "disagree": 0}, "on_each_pair's_order": {"agree": 0, "disagree": 0, "too_close_to_tell": 6}}, "r²SCAN against r²SCAN+rVV10": {"on_each_member's_sign": {"agree": 4, "disagree": 0}, "on_each_pair's_order": {"agree": 0, "disagree": 0, "too_close_to_tell": 6}, "mean_difference": -0.057, "mean_absolute_difference_as_percent_of_the_mean_size": 50.0, "mean_absolute_difference_in_changes_between_members_as_percent_of_their_mean_size": null}, "PBEsol against r²SCAN+rVV10": {"on_each_member's_sign": {"agree": 4, "disagree": 0}, "on_each_pair's_order": {"agree": 0, "disagree": 0, "too_close_to_tell": 6}, "mean_difference": -0.138, "mean_absolute_difference_as_percent_of_the_mean_size": 121.1, "mean_absolute_difference_in_changes_between_members_as_percent_of_their_mean_size": null}, "LDA against r²SCAN+rVV10": {"on_each_member's_sign": {"agree": 4, "disagree": 0}, "on_each_pair's_order": {"agree": 0, "disagree": 0, "too_close_to_tell": 6}, "mean_difference": -0.4, "mean_absolute_difference_as_percent_of_the_mean_size": 350.4, "mean_absolute_difference_in_changes_between_members_as_percent_of_their_mean_size": null}, "one-shot HSE06 against r²SCAN+rVV10": {"on_each_member's_sign": {"agree": 4, "disagree": 0}, "on_each_pair's_order": {"agree": 0, "disagree": 0, "too_close_to_tell": 6}, "mean_difference": 0.0368, "mean_absolute_difference_as_percent_of_the_mean_size": 32.2, "mean_absolute_difference_in_changes_between_members_as_percent_of_their_mean_size": null}, "HSE06 against r²SCAN+rVV10": {"on_each_member's_sign": {"agree": 2, "disagree": 0}, "on_each_pair's_order": {"agree": 0, "disagree": 0, "too_close_to_tell": 1}, "mean_difference": 0.03, "mean_absolute_difference_as_percent_of_the_mean_size": 25.8, "mean_absolute_difference_in_changes_between_members_as_percent_of_their_mean_size": null}}}, {"quantity": "the film's energy over the compound's usual crystal, against free H2O at 0 K, in meV per cation", "methods_and_checks": ["Single points, in VASP unless another code is named, on r²SCAN+rVV10 structures that the learned potential PET-MAD searched, at 0 K with static nuclei. One-shot HSE06 is HSE06's energy and levels on r²SCAN+rVV10's orbitals, without self-consistency. It hasn't been checked against measurements. A search with twice the effort, from another seed, found a lower form, by over 0.02 J/m², in 3 of 34 films with an ending or moved ions that keep their phase. The largest gain was 0.09 J/m², or 8% of their mean surface energy. The records give the forms so found, but a film with no such start may have missed as much."], "members": [{"member": "4 layers", "note": "The bare film that its change counts from lies on another cut of the crystal, so that change includes rearranging the film from one cut to the other. The bare film that its change counts from is only metastable, 0.52 J/m² over one that has left the phase, in r²SCAN+rVV10. Some of its molecules are on no cation, and its levels depend on how those are turned, so they aren't compared.", "r²SCAN+rVV10": -33.5, "r²SCAN": -50.3, "PBEsol": -96.6, "LDA": -261.2, "one-shot HSE06": 14.4, "HSE06": 10.4}, {"member": "6 layers", "note": "The bare film that its change counts from lies on another cut of the crystal, so that change includes rearranging the film from one cut to the other. The bare film that its change counts from is only metastable, 0.51 J/m² over one that has left the phase, in r²SCAN+rVV10. Some of its molecules are on no cation, and its levels depend on how those are turned, so they aren't compared.", "r²SCAN+rVV10": -4.3, "r²SCAN": -10.4, "PBEsol": -41.1, "LDA": -155.3, "one-shot HSE06": 38.1, "HSE06": 36.3}, {"member": "8 layers", "note": "The bare film that its change counts from is only metastable, 0.35 J/m² over one that has left the phase, in r²SCAN+rVV10. Some of its molecules are on no cation, and its levels depend on how those are turned, so they aren't compared.", "r²SCAN+rVV10": 5.7, "r²SCAN": 4.8, "PBEsol": -18.1, "LDA": -106.4, "one-shot HSE06": 44.5}, {"member": "12 layers", "note": "The bare film that its change counts from lies on another cut of the crystal, so that change includes rearranging the film from one cut to the other. The bare film that its change counts from is only metastable, 0.46 J/m² over one that has left the phase, in r²SCAN+rVV10. Some of its molecules are on no cation, and its levels depend on how those are turned, so they aren't compared.", "r²SCAN+rVV10": 17.2, "r²SCAN": 21.8, "PBEsol": 6.5, "LDA": -56.5, "one-shot HSE06": 51.6}], "agreement": {"margin": 3.0, "all methods": {"on_each_member's_sign": {"agree": 0, "disagree": 4}, "on_each_pair's_order": {"agree": 6, "disagree": 0}}, "r²SCAN against r²SCAN+rVV10": {"on_each_member's_sign": {"agree": 4, "disagree": 0}, "on_each_pair's_order": {"agree": 6, "disagree": 0}, "mean_difference": -4.8, "mean_absolute_difference_as_percent_of_the_mean_size": 46.8, "mean_absolute_difference_in_changes_between_members_as_percent_of_their_mean_size": 42.8}, "PBEsol against r²SCAN+rVV10": {"on_each_member's_sign": {"agree": 3, "disagree": 1}, "on_each_pair's_order": {"agree": 6, "disagree": 0}, "mean_difference": -33.6, "mean_absolute_difference_as_percent_of_the_mean_size": 221.4, "mean_absolute_difference_in_changes_between_members_as_percent_of_their_mean_size": 105.0}, "LDA against r²SCAN+rVV10": {"on_each_member's_sign": {"agree": 2, "disagree": 2}, "on_each_pair's_order": {"agree": 6, "disagree": 0}, "mean_difference": -141.0, "mean_absolute_difference_as_percent_of_the_mean_size": 930.0, "mean_absolute_difference_in_changes_between_members_as_percent_of_their_mean_size": 309.0}, "one-shot HSE06 against r²SCAN+rVV10": {"on_each_member's_sign": {"agree": 2, "disagree": 2}, "on_each_pair's_order": {"agree": 6, "disagree": 0}, "mean_difference": 40.9, "mean_absolute_difference_as_percent_of_the_mean_size": 269.4, "mean_absolute_difference_in_changes_between_members_as_percent_of_their_mean_size": 27.2}, "HSE06 against r²SCAN+rVV10": {"on_each_member's_sign": {"agree": 0, "disagree": 2}, "on_each_pair's_order": {"agree": 1, "disagree": 0}, "mean_difference": 42.2, "mean_absolute_difference_as_percent_of_the_mean_size": 223.5, "mean_absolute_difference_in_changes_between_members_as_percent_of_their_mean_size": 11.3}}}, {"quantity": "the energy of the change from the bare film, against free H2O at 0 K, in eV for the whole cell", "methods_and_checks": ["Single points, in VASP unless another code is named, on r²SCAN+rVV10 structures that the learned potential PET-MAD searched, at 0 K with static nuclei. One-shot HSE06 is HSE06's energy and levels on r²SCAN+rVV10's orbitals, without self-consistency. It hasn't been checked against measurements. A search with twice the effort, from another seed, found a lower form, by over 0.02 J/m², in 3 of 34 films with an ending or moved ions that keep their phase. The largest gain was 0.09 J/m², or 8% of their mean surface energy. The records give the forms so found, but a film with no such start may have missed as much."], "members": [{"member": "4 layers", "note": "The bare film that its change counts from lies on another cut of the crystal, so that change includes rearranging the film from one cut to the other. The bare film that its change counts from is only metastable, 0.52 J/m² over one that has left the phase, in r²SCAN+rVV10. Some of its molecules are on no cation, and its levels depend on how those are turned, so they aren't compared.", "r²SCAN+rVV10": -10.046, "r²SCAN": -9.159, "PBEsol": -9.027, "LDA": -11.42, "one-shot HSE06": -8.113, "HSE06": -8.136}, {"member": "6 layers", "note": "The bare film that its change counts from lies on another cut of the crystal, so that change includes rearranging the film from one cut to the other. The bare film that its change counts from is only metastable, 0.51 J/m² over one that has left the phase, in r²SCAN+rVV10. Some of its molecules are on no cation, and its levels depend on how those are turned, so they aren't compared.", "r²SCAN+rVV10": -10.396, "r²SCAN": -9.48, "PBEsol": -9.347, "LDA": -11.747, "one-shot HSE06": -8.429, "HSE06": -8.428}, {"member": "8 layers", "note": "The bare film that its change counts from is only metastable, 0.35 J/m² over one that has left the phase, in r²SCAN+rVV10. Some of its molecules are on no cation, and its levels depend on how those are turned, so they aren't compared.", "r²SCAN+rVV10": -10.047, "r²SCAN": -9.114, "PBEsol": -8.902, "LDA": -11.182, "one-shot HSE06": -7.999}, {"member": "12 layers", "note": "The bare film that its change counts from lies on another cut of the crystal, so that change includes rearranging the film from one cut to the other. The bare film that its change counts from is only metastable, 0.46 J/m² over one that has left the phase, in r²SCAN+rVV10. Some of its molecules are on no cation, and its levels depend on how those are turned, so they aren't compared.", "r²SCAN+rVV10": -11.149, "r²SCAN": -10.174, "PBEsol": -10.032, "LDA": -12.421, "one-shot HSE06": -9.015}], "agreement": {"margin": 0.03, "all methods": {"on_each_member's_sign": {"agree": 4, "disagree": 0}, "on_each_pair's_order": {"agree": 5, "disagree": 0, "too_close_to_tell": 1}}, "r²SCAN against r²SCAN+rVV10": {"on_each_member's_sign": {"agree": 4, "disagree": 0}, "on_each_pair's_order": {"agree": 5, "disagree": 0, "too_close_to_tell": 1}, "mean_difference": 0.928, "mean_absolute_difference_as_percent_of_the_mean_size": 8.9, "mean_absolute_difference_in_changes_between_members_as_percent_of_their_mean_size": 7.7}, "PBEsol against r²SCAN+rVV10": {"on_each_member's_sign": {"agree": 4, "disagree": 0}, "on_each_pair's_order": {"agree": 5, "disagree": 0, "too_close_to_tell": 1}, "mean_difference": 1.08, "mean_absolute_difference_as_percent_of_the_mean_size": 10.4, "mean_absolute_difference_in_changes_between_members_as_percent_of_their_mean_size": 12.2}, "LDA against r²SCAN+rVV10": {"on_each_member's_sign": {"agree": 4, "disagree": 0}, "on_each_pair's_order": {"agree": 5, "disagree": 0, "too_close_to_tell": 1}, "mean_difference": -1.28, "mean_absolute_difference_as_percent_of_the_mean_size": 12.3, "mean_absolute_difference_in_changes_between_members_as_percent_of_their_mean_size": 21.8}, "one-shot HSE06 against r²SCAN+rVV10": {"on_each_member's_sign": {"agree": 4, "disagree": 0}, "on_each_pair's_order": {"agree": 5, "disagree": 0, "too_close_to_tell": 1}, "mean_difference": 2.02, "mean_absolute_difference_as_percent_of_the_mean_size": 19.4, "mean_absolute_difference_in_changes_between_members_as_percent_of_their_mean_size": 18.7}, "HSE06 against r²SCAN+rVV10": {"on_each_member's_sign": {"agree": 2, "disagree": 0}, "on_each_pair's_order": {"agree": 1, "disagree": 0}, "mean_difference": 1.94, "mean_absolute_difference_as_percent_of_the_mean_size": 19.0, "mean_absolute_difference_in_changes_between_members_as_percent_of_their_mean_size": 16.6}}}, {"quantity": "the mean surface stress, in N/m", "methods_and_checks": ["Single points, in VASP unless another code is named, on r²SCAN+rVV10 structures that the learned potential PET-MAD searched, at 0 K with static nuclei. One-shot HSE06 is HSE06's energy and levels on r²SCAN+rVV10's orbitals, without self-consistency. It hasn't been checked against measurements. A search with twice the effort, from another seed, found a lower form, by over 0.02 J/m², in 3 of 34 films with an ending or moved ions that keep their phase. The largest gain was 0.09 J/m², or 8% of their mean surface energy. The records give the forms so found, but a film with no such start may have missed as much."], "members": [{"member": "4 layers", "note": "The bare film that its change counts from lies on another cut of the crystal, so that change includes rearranging the film from one cut to the other. The bare film that its change counts from is only metastable, 0.52 J/m² over one that has left the phase, in r²SCAN+rVV10. Some of its molecules are on no cation, and its levels depend on how those are turned, so they aren't compared.", "r²SCAN+rVV10": 0.37}, {"member": "6 layers", "note": "The bare film that its change counts from lies on another cut of the crystal, so that change includes rearranging the film from one cut to the other. The bare film that its change counts from is only metastable, 0.51 J/m² over one that has left the phase, in r²SCAN+rVV10. Some of its molecules are on no cation, and its levels depend on how those are turned, so they aren't compared.", "r²SCAN+rVV10": 0.35}, {"member": "8 layers", "note": "The bare film that its change counts from is only metastable, 0.35 J/m² over one that has left the phase, in r²SCAN+rVV10. Some of its molecules are on no cation, and its levels depend on how those are turned, so they aren't compared.", "r²SCAN+rVV10": 0.43}, {"member": "12 layers", "note": "The bare film that its change counts from lies on another cut of the crystal, so that change includes rearranging the film from one cut to the other. The bare film that its change counts from is only metastable, 0.46 J/m² over one that has left the phase, in r²SCAN+rVV10. Some of its molecules are on no cation, and its levels depend on how those are turned, so they aren't compared.", "r²SCAN+rVV10": 0.5}]}, {"quantity": "the polar shift in the film's middle, as a percentage of the crystal's", "methods_and_checks": ["Single points, in VASP unless another code is named, on r²SCAN+rVV10 structures that the learned potential PET-MAD searched, at 0 K with static nuclei. One-shot HSE06 is HSE06's energy and levels on r²SCAN+rVV10's orbitals, without self-consistency. It hasn't been checked against measurements. A search with twice the effort, from another seed, found a lower form, by over 0.02 J/m², in 3 of 34 films with an ending or moved ions that keep their phase. The largest gain was 0.09 J/m², or 8% of their mean surface energy. The records give the forms so found, but a film with no such start may have missed as much. With hydrogen on the faces, the levels depend on which of several nearly tied arrangements is lowest. In 33 of our first 94 watered films with several forms, those within 0.1 eV of each other differed by over 0.5 eV in the vacuum's step, and by up to 1.9 eV, or 30% of an ionisation energy."], "members": [{"member": "4 layers", "note": "The bare film that its change counts from lies on another cut of the crystal, so that change includes rearranging the film from one cut to the other. The bare film that its change counts from is only metastable, 0.52 J/m² over one that has left the phase, in r²SCAN+rVV10. Some of its molecules are on no cation, and its levels depend on how those are turned, so they aren't compared.", "r²SCAN+rVV10": 122.0}, {"member": "6 layers", "note": "The bare film that its change counts from lies on another cut of the crystal, so that change includes rearranging the film from one cut to the other. The bare film that its change counts from is only metastable, 0.51 J/m² over one that has left the phase, in r²SCAN+rVV10. Some of its molecules are on no cation, and its levels depend on how those are turned, so they aren't compared.", "r²SCAN+rVV10": 109.0}, {"member": "8 layers", "note": "The bare film that its change counts from is only metastable, 0.35 J/m² over one that has left the phase, in r²SCAN+rVV10. Some of its molecules are on no cation, and its levels depend on how those are turned, so they aren't compared.", "r²SCAN+rVV10": 107.0}, {"member": "12 layers", "note": "The bare film that its change counts from lies on another cut of the crystal, so that change includes rearranging the film from one cut to the other. The bare film that its change counts from is only metastable, 0.46 J/m² over one that has left the phase, in r²SCAN+rVV10. Some of its molecules are on no cation, and its levels depend on how those are turned, so they aren't compared.", "r²SCAN+rVV10": 104.0}]}]}